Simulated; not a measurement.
{"series": "The cleavage of black-phosphorus-type P", "what_changes": "the plane", "about": "These values are gathered from the members' own records, and the series may have further members that aren't given here. A pair of members is compared in the methods that have both. The methods disagree on it if two put it in opposite orders, each by more than any stated margin, and it's otherwise too close to tell if one is within that margin. Signs are counted likewise. A percentage is null where the mean size is within the margin. Agreement between methods doesn't show that they're right.", "quantities": [{"quantity": "the lowest relaxed work of separation, in J/m²", "methods_and_checks": ["The work of separation is the energy to part the crystal at a cut, per unit area, and so is the sum of the two new faces' energies. The rigid one moves the two sides apart with no atom relaxed, and the traction is its slope with the opening. r²SCAN+rVV10 relaxed a member in VASP 6.6.1 (a patched build), and any other functional is a single point on its structures, strained to its own lattice but for HSE06 and r²SCAN+rVV10. On the cases calculated so far, the main method missed its check against published measurements, most of them taken from abstracts or at second hand: Griffith's toughness was off by 31% (0.18 MPa√m) at the median of 37 measured planes of brittle crystals, and too low in 25, and the order was right in 92% of the pairs whose measurements differ by over 30%. The plane of lowest toughness was one that is seen to cleave most readily in 36 of 47 crystals. "], "members": [{"member": "(0 1 0)", "r2SCAN+rVV10": 0.445, "rev-vdW-DF2": 0.497, "optB88-vdW": 0.485}, {"member": "(0 0 1)", "note": "From either of two starts, a single point for rev-vdW-DF2's value kept under half the moments of the state that it repeats, so it may be another magnetic state's. ", "r2SCAN+rVV10": 0.983, "rev-vdW-DF2": 0.872, "optB88-vdW": 0.951}], "agreement": {"margin": 0.03, "all methods": {"on_each_member's_sign": {"agree": 2, "disagree": 0}, "on_each_pair's_order": {"agree": 1, "disagree": 0}}, "rev-vdW-DF2 against r2SCAN+rVV10": {"on_each_member's_sign": {"agree": 2, "disagree": 0}, "on_each_pair's_order": {"agree": 1, "disagree": 0}, "mean_difference": -0.0295, "mean_absolute_difference_as_percent_of_the_mean_size": 11.4, "mean_absolute_difference_in_changes_between_members_as_percent_of_their_mean_size": 30.3}, "optB88-vdW against r2SCAN+rVV10": {"on_each_member's_sign": {"agree": 2, "disagree": 0}, "on_each_pair's_order": {"agree": 1, "disagree": 0}, "mean_difference": 0.004, "mean_absolute_difference_as_percent_of_the_mean_size": 5.0, "mean_absolute_difference_in_changes_between_members_as_percent_of_their_mean_size": 13.4}}}, {"quantity": "the rigid work of separation, in J/m²", "methods_and_checks": ["The work of separation is the energy to part the crystal at a cut, per unit area, and so is the sum of the two new faces' energies. The rigid one moves the two sides apart with no atom relaxed, and the traction is its slope with the opening. r²SCAN+rVV10 relaxed a member in VASP 6.6.1 (a patched build), and any other functional is a single point on its structures, strained to its own lattice but for HSE06 and r²SCAN+rVV10. On the cases calculated so far, the main method missed its check against published measurements, most of them taken from abstracts or at second hand: Griffith's toughness was off by 31% (0.18 MPa√m) at the median of 37 measured planes of brittle crystals, and too low in 25, and the order was right in 92% of the pairs whose measurements differ by over 30%. The plane of lowest toughness was one that is seen to cleave most readily in 36 of 47 crystals. "], "members": [{"member": "(0 1 0)", "r2SCAN+rVV10": 0.446, "rev-vdW-DF2": 0.482, "optB88-vdW": 0.481}, {"member": "(0 0 1)", "note": "From either of two starts, a single point for rev-vdW-DF2's value kept under half the moments of the state that it repeats, so it may be another magnetic state's. ", "r2SCAN+rVV10": 2.01, "rev-vdW-DF2": 1.891, "optB88-vdW": 1.914}], "agreement": {"margin": 0.03, "all methods": {"on_each_member's_sign": {"agree": 2, "disagree": 0}, "on_each_pair's_order": {"agree": 1, "disagree": 0}}, "rev-vdW-DF2 against r2SCAN+rVV10": {"on_each_member's_sign": {"agree": 2, "disagree": 0}, "on_each_pair's_order": {"agree": 1, "disagree": 0}, "mean_difference": -0.0415, "mean_absolute_difference_as_percent_of_the_mean_size": 6.3, "mean_absolute_difference_in_changes_between_members_as_percent_of_their_mean_size": 9.9}, "optB88-vdW against r2SCAN+rVV10": {"on_each_member's_sign": {"agree": 2, "disagree": 0}, "on_each_pair's_order": {"agree": 1, "disagree": 0}, "mean_difference": -0.0305, "mean_absolute_difference_as_percent_of_the_mean_size": 5.3, "mean_absolute_difference_in_changes_between_members_as_percent_of_their_mean_size": 8.4}}}, {"quantity": "the peak of the rigid traction, in GPa", "methods_and_checks": ["The work of separation is the energy to part the crystal at a cut, per unit area, and so is the sum of the two new faces' energies. The rigid one moves the two sides apart with no atom relaxed, and the traction is its slope with the opening. r²SCAN+rVV10 relaxed a member in VASP 6.6.1 (a patched build), and any other functional is a single point on its structures, strained to its own lattice but for HSE06 and r²SCAN+rVV10. On the cases calculated so far, the main method missed its check against published measurements, most of them taken from abstracts or at second hand: Griffith's toughness was off by 31% (0.18 MPa√m) at the median of 37 measured planes of brittle crystals, and too low in 25, and the order was right in 92% of the pairs whose measurements differ by over 30%. The plane of lowest toughness was one that is seen to cleave most readily in 36 of 47 crystals. "], "members": [{"member": "(0 1 0)", "r2SCAN+rVV10": 2.2, "rev-vdW-DF2": 2.38, "optB88-vdW": 2.16}, {"member": "(0 0 1)", "note": "From either of two starts, a single point for rev-vdW-DF2's value kept under half the moments of the state that it repeats, so it may be another magnetic state's. ", "r2SCAN+rVV10": 11.9, "rev-vdW-DF2": 10.5, "optB88-vdW": 10.1}], "agreement": {"margin": 0.3, "all methods": {"on_each_member's_sign": {"agree": 2, "disagree": 0}, "on_each_pair's_order": {"agree": 1, "disagree": 0}}, "rev-vdW-DF2 against r2SCAN+rVV10": {"on_each_member's_sign": {"agree": 2, "disagree": 0}, "on_each_pair's_order": {"agree": 1, "disagree": 0}, "mean_difference": -0.61, "mean_absolute_difference_as_percent_of_the_mean_size": 11.2, "mean_absolute_difference_in_changes_between_members_as_percent_of_their_mean_size": 16.3}, "optB88-vdW against r2SCAN+rVV10": {"on_each_member's_sign": {"agree": 2, "disagree": 0}, "on_each_pair's_order": {"agree": 1, "disagree": 0}, "mean_difference": -0.92, "mean_absolute_difference_as_percent_of_the_mean_size": 13.0, "mean_absolute_difference_in_changes_between_members_as_percent_of_their_mean_size": 18.1}}}, {"quantity": "Griffith's toughness at its least, in MPa√m", "methods_and_checks": ["The work of separation is the energy to part the crystal at a cut, per unit area, and so is the sum of the two new faces' energies. The rigid one moves the two sides apart with no atom relaxed, and the traction is its slope with the opening. r²SCAN+rVV10 relaxed a member in VASP 6.6.1 (a patched build), and any other functional is a single point on its structures, strained to its own lattice but for HSE06 and r²SCAN+rVV10. On the cases calculated so far, the main method missed its check against published measurements, most of them taken from abstracts or at second hand: Griffith's toughness was off by 31% (0.18 MPa√m) at the median of 37 measured planes of brittle crystals, and too low in 25, and the order was right in 92% of the pairs whose measurements differ by over 30%. The plane of lowest toughness was one that is seen to cleave most readily in 36 of 47 crystals. "], "members": [{"member": "(0 1 0)", "r2SCAN+rVV10": 0.096}, {"member": "(0 0 1)", "note": "From either of two starts, a single point for rev-vdW-DF2's value kept under half the moments of the state that it repeats, so it may be another magnetic state's. ", "r2SCAN+rVV10": 0.152}]}]}